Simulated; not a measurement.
{"formula": "SnSiF6", "space_group": "C2/c", "property": "Bader charges", "method": {"name": "r²SCAN, with Bader's analysis of the density", "program": "our DFT code", "known_error": "In our tests on over 100 crystals, our DFT code's and VASP's mean charges of an element differed by 0.01 e in the median, and by about 0.3 e at most, in perchlorates, where our DFT code's match a calculation with all the electrons."}, "notes": ["A Bader charge is not an oxidation state: in a salt it's usually smaller, and in an alloy it also counts how the atoms share the space.", "Our own script averages the atoms' charges, and gives any maximum of the density on a bond between two like atoms of a non-metal or metalloid to those atoms.", "The values leave out spin–orbit coupling.", "The remaining notes are on the crystal's structure and ground state.", "The gap of a halide in r²SCAN is typically 25 to 35% too narrow, by our tests."], "structure": {"cell": {"a": 9.285, "b": 4.861, "c": 9.304, "beta": 103.39}, "sites": [["Sn", "4e", 0, 0.2367, 0.25], ["Si", "4c", 0.25, 0.25, 0], ["F", "8f", 0.0942, 0.3955, 0.8871], ["F", "8f", 0.1519, 0.0294, 0.5157], ["F", "8f", 0.2027, 0.3888, 0.1506]], "relaxed_in": "r²SCAN", "starting_structure": "a guess, made by putting other elements into another crystal's structure, and relaxing or resizing it with learned potentials"}, "values": {"mean_charges_e": {"Sn": 1.72, "Si": 3.41, "F": -0.86}, "mean_basin_volumes_Å3": {"Sn": 20.0, "Si": 2.3, "F": 13.3}}, "ground_state": {"method": "r²SCAN", "program": "our DFT code", "energy_above_hull_meV_per_atom": 0, "magnetic_order": "none"}, "run_times": {"this_property": ["Our DFT code, r²SCAN single point with Bader charges (16 atoms, 200 k-points): 11 s on 16 vCPUs (AMD EPYC)."]}}